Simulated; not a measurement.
{"series": "Adsorption of NH2 on hydroxylated HfO₂", "what_changes": "its form and face", "about": "These values are gathered from the members' own records, and the series may have further members that aren't given here. A pair of members is compared in the methods that have both. The methods disagree on it if two put it in opposite orders, each by more than any stated margin, and it's otherwise too close to tell if one is within that margin. Signs are counted likewise. A percentage is null where the mean size is within the margin. Agreement between methods doesn't show that they're right.", "quantities": [{"quantity": "adsorption energy, in eV", "methods_and_checks": ["Plane-wave PAW DFT, with one adsorbate in a periodic slab's cell. A learned potential proposed the poses, r²SCAN+rVV10 relaxed the best, and the other functionals took its lowest structure, which they relaxed again on metals and left as it was elsewhere, so another form may be lower in them. Each value is for the lowest structure found in which the adsorbate stays whole, counted from the clean slab and the free adsorbate, and is negative for binding. A member that reacted in every start, or in effect in its lowest structure, is missing. Reactions weren't searched for and no barrier was calculated, so a member with no remark on a lower product may be only metastable too. Members can also differ in their cell, as each one's coverage shows, and unlike surfaces in their slab's thickness and in how fully they're ended."], "members": [{"member": "hydroxylated monoclinic HfO₂(-111), with 2.3 terminal OH and 2.3 bridging OH per nm²", "note": "0.8 per nm²; N bonded to the surface's Hf at 2.30 Å, hydrogen-bonded; its class is unchecked against measurements", "r²SCAN+rVV10": -1.31, "rev-vdW-DF2": -1.24, "RPBE-D3": -1.1, "HSE06-D3": -1.22, "ωB97M-V": -1.26}, {"member": "hydroxylated monoclinic HfO₂(001), with 7.6 bridging OH per nm²", "note": "0.9 per nm²; N bonded to the surface's Hf at 2.30 Å; its class is unchecked against measurements", "r²SCAN+rVV10": -1.04, "rev-vdW-DF2": -1.03, "RPBE-D3": -0.87, "HSE06-D3": -0.9, "ωB97M-V": -0.91}, {"member": "amorphous HfO₂ with 6.7 OH per nm²", "note": "0.8 per nm²; N bonded to the surface's Hf at 2.35 Å, reaching below the outermost atoms; the search also met a lower product of a reaction, at -1.15 eV in r²SCAN+rVV10; its class is unchecked against measurements", "r²SCAN+rVV10": -0.99, "rev-vdW-DF2": -0.96, "RPBE-D3": -0.85, "HSE06-D3": -0.87, "ωB97M-V": -0.91}], "agreement": {"margin": 0.05, "all methods": {"on_each_member's_sign": {"agree": 3, "disagree": 0}, "on_each_pair's_order": {"agree": 2, "disagree": 0, "too_close_to_tell": 1}}, "rev-vdW-DF2 against r²SCAN+rVV10": {"on_each_member's_sign": {"agree": 3, "disagree": 0}, "on_each_pair's_order": {"agree": 2, "disagree": 0, "too_close_to_tell": 1}, "mean_difference": 0.0367, "mean_absolute_difference_as_percent_of_the_mean_size": 3.3, "mean_absolute_difference_in_changes_between_members_as_percent_of_their_mean_size": 18.8}, "RPBE-D3 against r²SCAN+rVV10": {"on_each_member's_sign": {"agree": 3, "disagree": 0}, "on_each_pair's_order": {"agree": 2, "disagree": 0, "too_close_to_tell": 1}, "mean_difference": 0.173, "mean_absolute_difference_as_percent_of_the_mean_size": 15.6, "mean_absolute_difference_in_changes_between_members_as_percent_of_their_mean_size": 21.9}, "HSE06-D3 against r²SCAN+rVV10": {"on_each_member's_sign": {"agree": 3, "disagree": 0}, "on_each_pair's_order": {"agree": 2, "disagree": 0, "too_close_to_tell": 1}, "mean_difference": 0.117, "mean_absolute_difference_as_percent_of_the_mean_size": 10.5, "mean_absolute_difference_in_changes_between_members_as_percent_of_their_mean_size": 15.6}, "ωB97M-V against r²SCAN+rVV10": {"on_each_member's_sign": {"agree": 3, "disagree": 0}, "on_each_pair's_order": {"agree": 2, "disagree": 0, "too_close_to_tell": 1}, "mean_difference": 0.0867, "mean_absolute_difference_as_percent_of_the_mean_size": 7.8, "mean_absolute_difference_in_changes_between_members_as_percent_of_their_mean_size": 25.0}}}]}